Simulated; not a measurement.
{"formula": "Ta4CoP", "space_group": "I422", "property": "Bader charges", "method": {"name": "r²SCAN, with Bader's analysis of the density", "program": "our DFT code", "known_error": "In our tests on over 100 crystals, our DFT code's and VASP's mean charges of an element differed by 0.01 e in the median, and by about 0.3 e at most, in perchlorates, where our DFT code's match a calculation with all the electrons."}, "notes": ["A Bader charge is not an oxidation state: in a salt it's usually smaller, and in an alloy it also counts how the atoms share the space.", "Our own script averages the atoms' charges, and gives any maximum of the density on a bond between two like atoms of a non-metal or metalloid to those atoms.", "Electrons between the atoms, as in an electride, count as an atom's unless the density has a maximum there.", "The values leave out spin–orbit coupling."], "values": {"mean_charges_e": {"Ta": 0.72, "Co": -1.19, "P": -1.7}, "mean_basin_volumes_Å3": {"Ta": 15.5, "Co": 13.7, "P": 16.4}}, "structure": {"cell": {"a": 6.112, "c": 4.93}, "sites": [["Ta", "8j", 0.161, 0.661, 0.25], ["Co", "2a", 0, 0, 0], ["P", "2b", 0, 0, 0.5]], "relaxed_in": "r²SCAN", "starting_structure": "a guess, made by putting other elements into another crystal's structure, and relaxing or resizing it with learned potentials"}, "ground_state": {"method": "r²SCAN", "program": "our DFT code", "energy_above_hull_meV_per_atom": 0, "magnetic_order": "none"}, "run_times": {"this_property": ["Our DFT code, r²SCAN single point with Bader charges (6 atoms, 10×10×10 k-mesh): 30 s on 4 vCPUs (AMD EPYC)."]}}